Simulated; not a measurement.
{"formula": "Y8CoGa3", "space_group": "P6_3mc", "property": "Bader charges", "method": {"name": "r²SCAN, with Bader's analysis of the density", "program": "our DFT code", "known_error": "In our tests on over 100 crystals, our DFT code's and VASP's mean charges of an element differed by 0.01 e in the median, and by about 0.3 e at most, in perchlorates, where our DFT code's match a calculation with all the electrons."}, "notes": ["Sites are numbered by element in the order of the structure's list, and are given only where an element's atoms differ by 0.05 e or more.", "A Bader charge is not an oxidation state: in a salt it's usually smaller, and in an alloy it also counts how the atoms share the space.", "Our own script averages the atoms' charges, and gives any maximum of the density on a bond between two like atoms of a non-metal or metalloid to those atoms.", "Electrons between the atoms, as in an electride, count as an atom's unless the density has a maximum there.", "The remaining notes are on the crystal's structure and ground state.", "r²SCAN can give a metal moments that are too large, or that the real one lacks, and can choose the wrong order."], "structure": {"cell": {"a": 10.016, "c": 7.006}, "sites": [["Y", "2a", 0, 0, 0], ["Y", "2b", "1/3", "2/3", 0.0967], ["Y", "6c", 0.1723, 0.8277, 0.7778], ["Y", "6c", 0.4631, 0.5369, 0.4763], ["Co", "2b", "1/3", "2/3", 0.7117], ["Ga", "6c", 0.1641, 0.8359, 0.2257]], "relaxed_in": "r²SCAN", "starting_structure": "a guess, made by putting other elements into another crystal's structure, and relaxing or resizing it with learned potentials"}, "values": {"mean_charges_e": {"Y": 1.29, "Co": -3.05, "Ga": -2.42}, "charges_of_unlike_sites_e": {"Y1": 1.33, "Y2": 1.27, "Y3": 1.27, "Y4": 1.3}, "mean_basin_volumes_Å3": {"Y": 19.4, "Co": 34.8, "Ga": 38.3}}, "ground_state": {"method": "r²SCAN", "program": "our DFT code", "energy_above_hull_meV_per_atom": 0, "magnetic_order": "antiferromagnetic"}, "run_times": {"this_property": ["Our DFT code, r²SCAN single point with Bader charges, 2 runs (48 atoms, 100 k-points, spin-polarised): 7.6 to 14 min each on 16 vCPUs (AMD EPYC)."]}}